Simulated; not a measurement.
{"series": "Wet etching by OH⁻ with N(CH₃)₄⁺, with 3 further water molecules: Si–H, with OH or SiH₃ on the centre", "what_changes": "the number of SiH₃ groups on the centre", "about": "These values are gathered from the members' own records, and the series may have further members that aren't given here. A pair of members is compared in the methods that have both. The methods disagree on it if two put it in opposite orders, each by more than any stated margin, and it's otherwise too close to tell if one is within that margin. Signs are counted likewise. A percentage is null where the mean size is within the margin. Agreement between methods doesn't show that they're right.", "quantities": [{"quantity": "the free-energy barrier at 25 °C, in kJ/mol, as the largest rise from the separate reactants, their complex or an intermediate", "methods_and_checks": ["Each cluster is a free molecule, whose name gives the bond that breaks after a dash, or as atoms 1 and 2 of its SMILES, and one step's rate isn't a film's etch rate. The functionals' values are def2-TZVPD single points by PySCF 2.15.1, in SMD water unless another continuum is named, on B3LYP-D4's structures, which a learned potential proposed, and with B3LYP-D4's vibrations. Any CCSD(T) is Psi4 1.11's DLPNO, with MP2's correction to the basis limit and ωB97M-V's solvation. The separate reactants are the cluster alone, and the etchant with its waters, each at 1 mol/L but for water, which is pure. Every method's barrier is along the path whose top is the lowest found by ωB97M-V, though it may start from a minimum beside that path, and every method's highest free energy is on that same path, which needn't be the lowest by the other methods. These calculations missed their check against measurements. ωB97M-V's barriers are 13 kJ/mol (17%) off on average for molecules in water, and order 49 of 53 clearly different pairs rightly, but its differences are about as far off as the measured ones are large. Against films' etch rates it's 27 kJ/mol (30%) off for Si, Ge and their compounds, and 44 (54%) too low for metals' oxides. It orders only 24 of 35 clear pairs of films rightly, and wrongly makes nitride faster than silica in dilute HF, and Ge slower than Si in H₂O₂.", "Water's own path also runs in such a bath, so a barrier above water's doesn't mean that this etchant slows the step.", "The etchant's parts start together, and the cost of bringing them together from a dilute bath is left out."], "members": [{"member": "Si(OH)₃–H", "note": "Associative. Its zero leaves out the coming together of C₄H₁₂N⁺ and OH⁻ from a dilute bath, whose free energy is +6 kJ/mol by ωB97M-V at 1 mol/L, from three waters round each. Its record lists a doubt.", "ωB97M-V": 51.3, "PBE0-D3(BJ)": 56.4, "r²SCAN-D4": 54.9, "LC-ωPBE-D3(BJ)": 55.6, "ωB97M-V in C-PCM": 51.7}, {"member": "Si(SiH₃)₂(OH)–H", "note": "Associative. Its zero leaves out the coming together of C₄H₁₂N⁺ and OH⁻ from a dilute bath, whose free energy is +6 kJ/mol by ωB97M-V at 1 mol/L, from three waters round each. Its record lists a doubt.", "ωB97M-V": 59.6, "PBE0-D3(BJ)": 62.5, "r²SCAN-D4": 61.1, "LC-ωPBE-D3(BJ)": 61.7, "ωB97M-V in C-PCM": 50.4}, {"member": "Si(SiH₃)₃–H", "note": "Associative. Its zero leaves out the coming together of C₄H₁₂N⁺ and OH⁻ from a dilute bath, whose free energy is +6 kJ/mol by ωB97M-V at 1 mol/L, from three waters round each.", "ωB97M-V": 74.9, "PBE0-D3(BJ)": 72.1, "r²SCAN-D4": 69.2, "LC-ωPBE-D3(BJ)": 80.4, "ωB97M-V in C-PCM": 68.4}], "agreement": {"margin": 4.0, "all methods": {"on_each_member's_sign": {"agree": 3, "disagree": 0}, "on_each_pair's_order": {"agree": 2, "disagree": 0, "too_close_to_tell": 1}}, "PBE0-D3(BJ) against ωB97M-V": {"on_each_member's_sign": {"agree": 3, "disagree": 0}, "on_each_pair's_order": {"agree": 3, "disagree": 0}, "mean_difference": 1.73, "mean_absolute_difference_as_percent_of_the_mean_size": 5.8, "mean_absolute_difference_in_changes_between_members_as_percent_of_their_mean_size": 33.5}, "r²SCAN-D4 against ωB97M-V": {"on_each_member's_sign": {"agree": 3, "disagree": 0}, "on_each_pair's_order": {"agree": 3, "disagree": 0}, "mean_difference": -0.2, "mean_absolute_difference_as_percent_of_the_mean_size": 5.8, "mean_absolute_difference_in_changes_between_members_as_percent_of_their_mean_size": 39.4}, "LC-ωPBE-D3(BJ) against ωB97M-V": {"on_each_member's_sign": {"agree": 3, "disagree": 0}, "on_each_pair's_order": {"agree": 3, "disagree": 0}, "mean_difference": 3.97, "mean_absolute_difference_as_percent_of_the_mean_size": 6.4, "mean_absolute_difference_in_changes_between_members_as_percent_of_their_mean_size": 14.4}, "ωB97M-V in C-PCM against ωB97M-V": {"on_each_member's_sign": {"agree": 3, "disagree": 0}, "on_each_pair's_order": {"agree": 2, "disagree": 0, "too_close_to_tell": 1}, "mean_difference": -5.1, "mean_absolute_difference_as_percent_of_the_mean_size": 8.7, "mean_absolute_difference_in_changes_between_members_as_percent_of_their_mean_size": 40.7}}}, {"quantity": "the path's highest free energy above the separate reactants at 25 °C, in kJ/mol", "methods_and_checks": ["Each cluster is a free molecule, whose name gives the bond that breaks after a dash, or as atoms 1 and 2 of its SMILES, and one step's rate isn't a film's etch rate. The functionals' values are def2-TZVPD single points by PySCF 2.15.1, in SMD water unless another continuum is named, on B3LYP-D4's structures, which a learned potential proposed, and with B3LYP-D4's vibrations. Any CCSD(T) is Psi4 1.11's DLPNO, with MP2's correction to the basis limit and ωB97M-V's solvation. The separate reactants are the cluster alone, and the etchant with its waters, each at 1 mol/L but for water, which is pure. Every method's barrier is along the path whose top is the lowest found by ωB97M-V, though it may start from a minimum beside that path, and every method's highest free energy is on that same path, which needn't be the lowest by the other methods. These calculations missed their check against measurements. ωB97M-V's barriers are 13 kJ/mol (17%) off on average for molecules in water, and order 49 of 53 clearly different pairs rightly, but its differences are about as far off as the measured ones are large. Against films' etch rates it's 27 kJ/mol (30%) off for Si, Ge and their compounds, and 44 (54%) too low for metals' oxides. It orders only 24 of 35 clear pairs of films rightly, and wrongly makes nitride faster than silica in dilute HF, and Ge slower than Si in H₂O₂.", "Water's own path also runs in such a bath, so a barrier above water's doesn't mean that this etchant slows the step.", "The etchant's parts start together, and the cost of bringing them together from a dilute bath is left out."], "members": [{"member": "Si(OH)₃–H", "ωB97M-V": 32.2, "PBE0-D3(BJ)": 34.7, "r²SCAN-D4": 29.2, "LC-ωPBE-D3(BJ)": 41.1, "ωB97M-V in C-PCM": 24.6}, {"member": "Si(SiH₃)₂(OH)–H", "ωB97M-V": 38.4, "PBE0-D3(BJ)": 41.1, "r²SCAN-D4": 36.9, "LC-ωPBE-D3(BJ)": 45.1, "ωB97M-V in C-PCM": 25.8}, {"member": "Si(SiH₃)₃–H", "ωB97M-V": 74.9, "PBE0-D3(BJ)": 72.1, "r²SCAN-D4": 69.2, "LC-ωPBE-D3(BJ)": 80.4, "ωB97M-V in C-PCM": 68.4}], "agreement": {"margin": 4.0, "all methods": {"on_each_member's_sign": {"agree": 3, "disagree": 0}, "on_each_pair's_order": {"agree": 2, "disagree": 0, "too_close_to_tell": 1}}, "PBE0-D3(BJ) against ωB97M-V": {"on_each_member's_sign": {"agree": 3, "disagree": 0}, "on_each_pair's_order": {"agree": 3, "disagree": 0}, "mean_difference": 0.8, "mean_absolute_difference_as_percent_of_the_mean_size": 5.5, "mean_absolute_difference_in_changes_between_members_as_percent_of_their_mean_size": 12.9}, "r²SCAN-D4 against ωB97M-V": {"on_each_member's_sign": {"agree": 3, "disagree": 0}, "on_each_pair's_order": {"agree": 3, "disagree": 0}, "mean_difference": -3.4, "mean_absolute_difference_as_percent_of_the_mean_size": 7.0, "mean_absolute_difference_in_changes_between_members_as_percent_of_their_mean_size": 9.8}, "LC-ωPBE-D3(BJ) against ωB97M-V": {"on_each_member's_sign": {"agree": 3, "disagree": 0}, "on_each_pair's_order": {"agree": 2, "disagree": 0, "too_close_to_tell": 1}, "mean_difference": 7.03, "mean_absolute_difference_as_percent_of_the_mean_size": 14.5, "mean_absolute_difference_in_changes_between_members_as_percent_of_their_mean_size": 8.0}, "ωB97M-V in C-PCM against ωB97M-V": {"on_each_member's_sign": {"agree": 3, "disagree": 0}, "on_each_pair's_order": {"agree": 2, "disagree": 0, "too_close_to_tell": 1}, "mean_difference": -8.9, "mean_absolute_difference_as_percent_of_the_mean_size": 18.4, "mean_absolute_difference_in_changes_between_members_as_percent_of_their_mean_size": 14.3}}}]}